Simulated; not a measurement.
{"film": "amorphous In–Ga–Zn oxide (In:Ga:Zn = 2:1:2)", "defect": "one added F", "series": "Added F atoms in amorphous In–Ga–Zn oxide (In:Ga:Zn = 2:1:2), from site to site", "method": "Plane-wave PAW DFT in our DFT code, at the one k-point (¼, ¼, ¼) and at the film's own fixed lattice. r²SCAN found the structures, with the middle of a smooth cutoff at 330 eV in the searches and then at 540 eV. HSE06, DD-PBE0 and HISS are single points at those structures, at 510 eV. DD-PBE0 has 1/ε∞ = 0.265 of exact exchange, by the film's calculated ε∞, and HISS is a double range-separated hybrid. An even number of electrons was relaxed without spin, and then tested for a lower magnetic state in r²SCAN, but not in the hybrids. \"HSE06, relaxed\" is no single point, but has each structure converged again in HSE06. At each charge DFT relaxed starting structures about the site. Where a first round of those gave a form of the wanted sort, with an even number of electrons, a learned potential proposed more. The lowest form of that sort was taken, which needn't be the lowest in the cell. Where hops were searched, it then settled, step by step, into any lower minimum that it reaches with its charge kept, either over less than 0.2 eV or, if that minimum is no hop away, by a way no higher than its lowest hop. The film wasn't annealed about it. Only the ion F⁻ was searched, between the film's atoms or in the place of an O that it pushes out. The first starts lay within about 3.5 Å of the chosen O, and were followed wherever they relaxed to. A hop moves the defect by over 1.5 Å, or changes which anions are bonded to each other. It keeps its charge all the way, and in r²SCAN has a barrier back of at least 0.15 eV. Ways on which the charge leaves for a band weren't aimed at, and don't count. A move of under 2.5 Å counts only if the ion both loses a metal and gains one. Changing places with an O was hardly searched. A hop may only cross the void that it's in, and leaving that can take several times as much, so the lowest doesn't show how mobile it is. A hop's barrier is r²SCAN's highest saddle over the start, with no zero-point energy or correction for images. Where it has several, those within 0.1 eV of that one were tested too, and some lower ones, as where its prefactor is large. Its rate adds the waiting time over any of them that lengthens the wait by a quarter or more in some method. An untested one may still be the slowest. A rate is along that one way, and counts no time in any minimum but the start. A hop's end may fall further. A single hop may be undone, so these aren't the activation energies of diffusion. Climbing-image nudged elastic bands (NEBs) ran towards the likeliest neighbouring minima. A saddle was sought at each hump, and any that converged was relaxed down both sides, until saddles, or NEBs with no hump, joined the two ends, or a few rounds had run. The lowest hops found are given, with each sort of end in turn. Rates are from harmonic transition-state theory with quantum modes and no thermal expansion, times Skodje and Truhlar's tunnelling factor for a parabolic barrier. A prefactor is one saddle's rate divided by exp(−barrier/kT), so it includes the zero-point energy, which the barrier leaves out. Every method's rate has r²SCAN's prefactor, in which any other mode within 15 cm⁻¹ of zero counts as 15. The modes are the whole cell's, at the lower cutoff. Structures and charges are r²SCAN's. A way that was still unjoined after a few rounds of NEBs was dropped, unless those put it under every joined hop, in which case more were run. In, Ga and Zn count as bonded to O, F or N within 2.65, 2.35 and 2.5 Å, and to Cl within 0.35 more. Two anions are bonded within 2.1 Å, or 2.3 with Cl. A metal's count of O leaves out an added O₂. Its bond to O is broken or made if it passes that length by 0.15 Å on both sides.", "film's_making": "The film is modelled by 7 cubic, periodic and stoichiometric cells of 161 atoms, with no surface and no hydrogen of their own. A learned potential cooled each from a melt, at 10 K/ps from 1,900 to 700 K, at no pressure. 1 more of this film's cells was dropped for beginning to crystallise. r²SCAN relaxed the cells to zero pressure, though a cube keeps a shear stress of about 1 GPa, and aged them: it put a vacancy (neutral, and +2) or a proton at each O, or a hydride beside each metal atom, relaxed, undid that and relaxed again, and kept any form that was over 0.04 eV lower with no O–O or metal–metal bond. A wider search can still find lower ones. A sputtered or ALD film isn't made so, and its structure may differ.", "known_errors": "At 14 sites of seven such defects in two compositions, r²SCAN's search was repeated with about twice the starts and paths. Two, of F and Cl in an O's place, found lower starts and hadn't ended. Of the others' 14 lowest barriers, eight stayed within 0.05 eV, and six fell, by 3 to 23%, so a lower hop is often missed. Converged again in cells four times as large, in r²SCAN at the lower cutoff, 13 barriers moved by 0.06 eV (root mean square; 4% of their mean), and one of them by about 20%. Another, which moves 26 atoms, didn't converge there. At the same structures, 94 r²SCAN barriers, none of them O₂'s, differed in VASP by 0.05 eV (root mean square; 4% of their mean), and the oxide ion's by 9%. Against the RPA at the same structures, 131 barriers of F, Cl, N₂ and the oxide ion differed by 8% in r²SCAN, 4% in HSE06, 5% in DD-PBE0 and 14% in HISS (root mean squares, over their mean of 1.3 eV). These defects' prefactors weren't tested, and nor was the harmonic approximation.", "lab_check": "We know of no measured barrier or rate that is surely this defect's, so these values are unchecked.", "cell": {"atoms": "In28 Ga14 Zn28 O91", "side_Å": 12.76, "film's_density_g/cm³": 6.03}, "site": "cell 5, site 157, an O that was chosen at random, apart from its cell's others", "charges": [{"charge": "−1", "start": {"it_is": "a fluoride ion", "its_anions": [{"atom": "F", "its_metals_(and_how_many_O_each_has)": "In at 2.13 Å (4 O), In at 2.32 Å (5 O)", "Bader_charge_e": -0.82}]}, "search": "21 relaxations at neighbouring places, 16 NEBs and 20 saddles, some of which may be the same", "hops": [{"hop": "F moves to another place", "its_move_Å": 2.99, "its_metals": {"kept": "none", "lost": "In2", "gained": "In2Ga"}, "saddles_on_the_way": 1, "film's_change": {"furthest_move": "F by 2.99 Å", "move_over_0.5_Å": "1 F, 3 O, 2 Zn and 1 In", "bonds_broken": "2 In–O and 2 Zn–O", "bonds_made": "1 Ga–O and 2 Zn–O"}, "saddle": {"its_unstable_mode_moves_most": "F", "its_anions": [{"atom": "F", "its_metals_(and_how_many_O_each_has)": "In at 2.22 Å (5 O), In at 2.46 Å (5 O), In at 2.47 Å (5 O)", "Bader_charge_e": -0.82}], "atoms_within_3.5_Å_of_the_moving_F_xyz": "F 0.00 0.00 0.00; In -1.09 -1.36 -1.37; In 1.15 2.14 -0.40; In 1.72 -0.02 1.78; O 2.48 0.25 -0.27; O -2.10 -1.45 0.51; O 0.89 1.86 1.61; O -2.02 0.51 -1.69; In -2.73 0.89 0.32; O 0.56 -1.05 -2.75; O 0.88 1.74 -2.50; Zn -1.11 -2.16 2.05; O 0.52 -1.23 2.96; Ga -0.88 1.26 -2.92; O -1.89 2.17 1.85", "imaginary_wavenumber_cm⁻¹": 63}, "end": {"it_is": "a fluoride ion", "its_anions": [{"atom": "F", "its_metals_(and_how_many_O_each_has)": "In at 2.14 Å (5 O), In at 2.17 Å (5 O), Ga at 2.26 Å (5 O)", "Bader_charge_e": -0.8}]}, "end_over_the_start_eV": {"r²SCAN": 0.26, "HSE06": 0.33, "DD-PBE0": 0.34, "HISS": 0.49}, "barrier_eV": {"r²SCAN": 0.52, "HSE06": 0.51, "DD-PBE0": 0.52, "HISS": 0.57, "HSE06, relaxed": 0.51}, "barrier's_range_across_methods": {"eV": 0.05, "percent_of_their_mean": 10}, "repeats": [{"method": "r²SCAN in VASP 6.6.1, with its usual PAW potentials (In_d, Ga_d, Zn, O and F), at 600 eV and at the same k-point and structures. Where a filled level lies within 0.5 eV of the conduction edge, the lower of a singlet and a triplet is taken. A charged cell's PBEsol start warns of BRMIX, as it begins from neutral atoms.", "barrier_eV": 0.51}], "zero-point_change_eV": -0.03, "rates": {"100 °C": {"prefactor_THz": 24.0, "log10_of_the_rate_per_second": {"r²SCAN": 6.3, "HSE06": 6.4, "DD-PBE0": 6.4, "HISS": 5.7, "HSE06, relaxed": 6.4}, "range_in_decades": 0.7}, "250 °C": {"prefactor_THz": 22.0, "log10_of_the_rate_per_second": {"r²SCAN": 8.3, "HSE06": 8.4, "DD-PBE0": 8.3, "HISS": 7.9, "HSE06, relaxed": 8.4}, "range_in_decades": 0.5}, "400 °C": {"prefactor_THz": 21.0, "log10_of_the_rate_per_second": {"r²SCAN": 9.4, "HSE06": 9.5, "DD-PBE0": 9.4, "HISS": 9.1, "HSE06, relaxed": 9.5}, "range_in_decades": 0.4}}, "notes": ["At the end, relaxing in HSE06 led to another structure, with a move of 0.5 Å, so that has no value."]}, {"hop": "F moves to another place", "its_move_Å": 1.96, "its_metals": {"kept": "none", "lost": "In2", "gained": "In2Ga"}, "saddles_on_the_way": 1, "film's_change": {"furthest_move": "F by 1.96 Å", "move_over_0.5_Å": "1 F, 3 O and 2 In", "bonds_broken": "2 In–O and 1 Ga–O", "bonds_made": "1 In–O"}, "saddle": {"its_unstable_mode_moves_most": "O", "its_anions": [{"atom": "F", "its_metals_(and_how_many_O_each_has)": "Ga at 2.06 Å (4 O), In at 2.25 Å (4 O), In at 2.51 Å (6 O)", "Bader_charge_e": -0.81}], "moving_O's_metals": "Ga at 1.81 Å (4 O), Ga at 1.84 Å (5 O)", "atoms_within_3.5_Å_of_the_moving_O_xyz": "O 0.00 0.00 0.00; Ga -1.71 0.61 -0.10; Ga 0.88 -0.98 -1.28; O 2.04 -1.46 0.68; F -0.92 2.45 -0.55; O -2.04 1.08 1.65; O 0.43 0.03 -2.87; In 0.60 -2.00 2.03; O -0.35 -2.31 -1.75; In 1.32 2.58 -0.47; O -2.76 -1.05 0.10; Zn -1.54 -2.55 -0.25; O 2.83 1.25 -0.86; Zn 3.15 0.22 0.74; O 0.44 -0.31 3.26; O 0.68 2.89 1.47; O -2.66 1.22 -1.64; In -0.44 1.70 2.86", "imaginary_wavenumber_cm⁻¹": 103}, "end": {"it_is": "a fluoride ion", "its_anions": [{"atom": "F", "its_metals_(and_how_many_O_each_has)": "Ga at 1.95 Å (4 O), In at 2.19 Å (5 O), In at 2.28 Å (6 O)", "Bader_charge_e": -0.8}]}, "end_over_the_start_eV": {"r²SCAN": 0.39, "HSE06": 0.42, "DD-PBE0": 0.43, "HISS": 0.47, "HSE06, relaxed": 0.42}, "barrier_eV": {"r²SCAN": 0.72, "HSE06": 0.75, "DD-PBE0": 0.75, "HISS": 0.83, "HSE06, relaxed": 0.75}, "barrier's_range_across_methods": {"eV": 0.11, "percent_of_their_mean": 14}, "zero-point_change_eV": -0.01, "rates": {"100 °C": {"prefactor_THz": 6.8, "log10_of_the_rate_per_second": {"r²SCAN": 3.1, "HSE06": 2.8, "DD-PBE0": 2.6, "HISS": 1.6, "HSE06, relaxed": 2.7}, "range_in_decades": 1.5}, "250 °C": {"prefactor_THz": 6.6, "log10_of_the_rate_per_second": {"r²SCAN": 5.9, "HSE06": 5.6, "DD-PBE0": 5.5, "HISS": 4.8, "HSE06, relaxed": 5.6}, "range_in_decades": 1.1}, "400 °C": {"prefactor_THz": 6.5, "log10_of_the_rate_per_second": {"r²SCAN": 7.4, "HSE06": 7.2, "DD-PBE0": 7.2, "HISS": 6.6, "HSE06, relaxed": 7.2}, "range_in_decades": 0.8}}}], "barriers_of_the_other_hops_that_were_found,_in_r²SCAN_at_the_lower_cutoff_eV": [0.76, 1.31, 1.73, 1.86, 2.22]}], "note_on_the_runs": "A run of rough relaxations has up to four, with the time of all and the steps of the longest.", "run_times": ["rough r²SCAN relaxations of a search, in our DFT code, 6 runs (162 atoms): 108 to 673 s each on 4 vCPUs (AMD EPYC, Intel Xeon).", "rough r²SCAN bands, with their saddles and descents, in our DFT code, 16 runs (162 atoms): 379 to 4,672 s each on 4 vCPUs (AMD EPYC, AMD EPYC 9755, Intel Xeon).", "r²SCAN saddle search and single point, in our DFT code, 2 runs (162 atoms): 296 to 343 s each on 8 vCPUs (AMD EPYC 9755).", "single points in HSE06, DD-PBE0, HISS, with the search for lower states, in our DFT code, 4 runs (162 atoms): 38 to 50 s each on one H100.", "HSE06 saddle search and single point, in our DFT code, 2 runs (162 atoms): 36 to 46 s each on one H100.", "r²SCAN relaxation and single point, in our DFT code, 2 runs (162 atoms): 239 to 255 s each on 8 vCPUs (AMD EPYC 9755).", "HSE06 relaxation and single point, in our DFT code, 2 runs (162 atoms): 24 to 27 s each on one H100.", "the whole cell's rough r²SCAN force constants, by finite differences, in our DFT code, 3 runs (162 atoms): 183 to 195 s each on one H100."]}